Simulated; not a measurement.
{"property": "segregation of a dopant, solute or vacancy to a planar fault", "host": "AlP", "host_structure": "zinc-blende", "fault": "intrinsic stacking fault on (1 1 1)", "guest": "interstitial He, neutral", "series": ["Interstitials at the intrinsic stacking fault on (1 1 1) in zinc-blende AlP"], "definition": "A segregation energy is that of the cell with the guest at a site, less that with it at the reference, 11.5 Å from the fault's middle. A negative one means that the fault binds the guest. The record is for this charge alone, which needn't be the stable one.", "method": "r²SCAN in VASP 6.6.1, with plane waves and PAW, in a fixed periodic cell of 192 sites, in which the faults lie 25 Å apart and the guest 13.4 Å from its images. The learned potential PET-MAD, which knows no charge, relaxed 31 starts, in the empty spheres and bonds near the fault and far from it. r²SCAN relaxed every atom from 8 starts, among them the potential's lowest forms, shaken and without symmetry. It took the PAW files P, Al and He, and our own optimiser moved the atoms. Any Bader charges are critic2's, on VASP's grid, and any moments are within the PAW spheres. The plane waves had a cutoff of 520 eV, with Gaussian smearing of 0.01 eV, and energies are taken to zero width. The k-mesh was 2×2×1, shifted off Γ. Each final structure was run with and without spin, unless it had closed shells and a gap of over 0.4 eV, and the lower state kept. HSE06 and PBEsol repeated the main sites as single points on r²SCAN's structures, at 520 and 520 eV. The structures were scaled by 1.000 for PBEsol, which brings the pure host to that functional's own volume. HSE06 began from r²SCAN's spin, at the one k-point (¼, ¼, ¼) and with a coarser grid for the orbitals, and its energies add r²SCAN's change from those to its own mesh and grid. There is no spin–orbit coupling, and no vibration or temperature. Neighbours are listed out to 2.89 Å, or to 1.22 times the nearest one's distance if that is more. The clean fault's and the perfect crystal's values are from smaller cells, with their own meshes and cutoffs.", "known_errors": "No segregation energy has been checked against a measurement. Wider or longer cells moved ten guests' energies by 0.003 eV (3%) on average, and at most by 0.019. A search with about three times the starts, and harder shakes, changed one of 32 cases drawn at random by over 0.01 eV: an interstitial H, by 0.08. None of those guests had a lone pair. Any checks and tests that are quoted were made in another program, our DFT code, on like cells. On 33 cases in semiconductors, the two programs' segregation energies differed on average by 0.005 eV (2%) in r²SCAN and 0.004 (2%) in HSE06, and at most by 0.04 of 1.5 eV.", "segregation_energy_on_the_lowest_site_found_in_the_fault's_own_layers_eV": {"r2SCAN": -0.211, "HSE06": -0.185, "PBEsol": -0.188}, "agreement": "The methods agree on the sign. They span 0.026, or 13% of their mean size.", "sites": [{"height_ang": 1.43, "segregation_energy_eV": {"r2SCAN": -0.207}, "r2SCAN": {"neighbours_ang": "3 Al at 2.502, 3 P at 2.636, 3 P at 2.886", "bader_charge_e": -0.1, "gap_on_a_mesh_that_misses_the_band_edges_eV": 2.24}}, {"height_ang": -1.74, "segregation_energy_eV": {"r2SCAN": -0.211, "HSE06": -0.185, "PBEsol": -0.188}, "r2SCAN": {"neighbours_ang": "3 Al at 2.499, 3 P at 2.639, 3 P at 2.884", "bader_charge_e": -0.1, "gap_on_a_mesh_that_misses_the_band_edges_eV": 2.24}}, {"height_ang": 4.36, "segregation_energy_eV": {"r2SCAN": 0.005}, "r2SCAN": {"neighbours_ang": "2 Al at 2.413, 2 Al at 2.417, 3 P at 2.744, 3 P at 2.748", "bader_charge_e": -0.1, "gap_on_a_mesh_that_misses_the_band_edges_eV": 2.24}}, {"height_ang": -10.68, "segregation_energy_eV": {"r2SCAN": 0.284}, "r2SCAN": {"neighbours_ang": "4 P at 2.422, 6 Al at 2.750", "bader_charge_e": -0.1, "gap_on_a_mesh_that_misses_the_band_edges_eV": 2.23}}, {"height_ang": -11.47, "role": "the reference", "stands_at_eV": 0.0, "r2SCAN": {"neighbours_ang": "4 Al at 2.414, 6 P at 2.747", "bader_charge_e": -0.1, "gap_on_a_mesh_that_misses_the_band_edges_eV": 2.24}}], "relaxation_volume_at_the_reference_from_the_cell's_pressure_r2SCAN_ang3": 3.6, "clean_fault_r2SCAN": {"energy_mJ_per_m2": 22.9, "expansion_along_the_normal_ang": 0.022, "volume_for_each_site_ang3": 20.5}, "perfect_crystal_r2SCAN": {"space_group": "F-43m (216)", "unstrained_cell_to_which_the_indices_refer": {"a_ang": 5.472, "b_ang": 5.472, "c_ang": 5.472, "alpha": 90.0, "beta": 90.0, "gamma": 90.0}, "bulk_modulus_at_fixed_shape_and_sites_GPa": 91, "unstrained_gap_on_its_own_denser_mesh_eV": 1.92}, "structures_r2SCAN": {"about": "The atoms are those nearest the guest, in Å from it, with z along the fault's normal.", "cell_ang": [[11.608, -6.702, 0.0], [0.0, 13.404, 0.0], [0.0, 0.0, 25.297]], "at_a_height_of_-1.74_ang": ["He 0.000 0.000 0.000", "Al 1.967 1.136 -1.039", "Al -1.969 1.136 -1.040", "Al -0.001 -2.273 -1.040", "P 1.961 1.132 1.353", "P -0.001 -2.267 1.352", "P -1.964 1.133 1.352", "P -0.001 2.234 -1.823", "P 1.935 -1.118 -1.823", "P -1.936 -1.118 -1.823", "Al -0.001 2.235 2.136", "Al 1.935 -1.119 2.136", "Al -1.938 -1.119 2.135"], "at_the_reference": ["He 0.000 0.000 0.000", "Al 1.970 1.138 -0.806", "Al -0.001 -2.276 -0.806", "Al -1.972 1.137 -0.806", "Al -0.001 -0.001 2.416", "P -0.001 2.241 -1.587", "P 1.940 -1.121 -1.587", "P 1.941 1.120 1.586", "P -1.942 1.120 1.586", "P 0.000 -2.243 1.586", "P -1.942 -1.121 -1.587"]}, "run_times": ["r²SCAN relaxation of the perfect crystal, in VASP (2 atoms): 87 s on 16 vCPUs (Intel Xeon).", "r²SCAN relaxation of a fault, with single points of it and of the perfect crystal, in VASP (16 atoms): 332 s on 32 vCPUs (AMD EPYC).", "a search of a guest's sites and forms on the learned potential PET-MAD (192 atoms): 193 s on 16 vCPUs (AMD EPYC).", "r²SCAN runs of the wide cell without a guest, in VASP, 2 runs (192 atoms): 893 to 2,170 s each on 32 vCPUs (AMD EPYC, Intel Xeon).", "r²SCAN relaxation and single point of a guest at one site, in VASP, 8 runs (193 atoms): 2,102 to 6,039 s each on 32 vCPUs (AMD EPYC, Intel Xeon).", "HSE06 single points on r²SCAN's structures, in VASP, 2 runs (193 atoms): 2,756 to 3,091 s each on 32 vCPUs (AMD EPYC).", "PBEsol search for the perfect crystal's volume, in VASP (2 atoms): 7 s on 16 vCPUs (Intel Xeon).", "PBEsol single points on r²SCAN's structures, in VASP, 2 runs (193 atoms): 300 to 353 s each on 32 vCPUs (AMD EPYC)."]}